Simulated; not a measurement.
{"title": "Diffusion of Nb through Ti₂AlC, as an interstitial", "series": ["Guests in Ti₂AlC, between the sites", "Nb in conducting carbides, between the sites"], "method": "Plane-wave PAW DFT in our DFT code, in a neutral periodic cell of the ideal crystal, of fixed size, at 0 K, with no zero-point energy or spin–orbit coupling. The learned potential PET-OMat-S 1.0 proposed starting structures, and gives none of the values. r²SCAN relaxed them with quicker settings: a 2×2×2 k-mesh, a smearing of 0.2 eV, coarser grids, larger cores for a host's late metals, and plane waves that fade out around 390 eV. r²SCAN's energies are single points at those structures, on a 6×6×5 mesh (interpolated from a coarser one) with that cutoff at 390 eV and a search for lower electronic and magnetic states, and are extrapolated from a smearing of 0.1 eV to none. PBEsol, RPBE and optB86b-vdW gave single points on the coarse mesh, with spin only where r²SCAN has moments and with those structures stretched to each one's own lattice, and take r²SCAN's correction for the mesh.", "search": "Since a low form had been set aside, a wider search let a displaced atom go about 6.1 Å from the guest, in place of 4.7. That one isn't kept. In the one that is, the potential found 46 forms and tried 158 paths between them. Over all the searches, r²SCAN made 66 relaxations, screened the saddles that could matter by single points, and made 41 climbing-image elastic bands, from bent starts. No saddle's vibrations were calculated. The search lets the guest push out a host atom that stays near, but adds no other defect to the ideal crystal. This is diffusion through the perfect lattice, while in a real film grain boundaries are often much faster.", "definitions": "The migration barrier is the highest saddle of the lowest path found on which the guest can travel without end, over the defect's lowest form. The highest saddle over the guest's own element is the solution energy plus the barrier. The guest comes from body-centred cubic Nb. The host's formation energy takes its carbon from diamond. A relaxation volume is by how much the defect would swell the crystal at a fixed shape (which the bulk modulus also assumes), and directions are on the conventional cell's three axes.", "known_errors": "Interstitials' barriers in compounds haven't been checked against measurements. In tests, a final mesh 1.6 times as dense moved 9 barriers by 0.01 eV on average (0.4% of their size, and 0.03 eV at most), and 21 vacancies' formation energies by 0.03 eV on average (1.4% of their size, and 0.13 eV at most). Cells of twice the size moved 14 barriers by 0.09 eV on average (3.0% of their size, and 0.39 eV at most), and 12 vacancies' formation energies by 0.07 eV on average (2.3% of their size, and 0.29 eV at most). VASP in our DFT code's place moved 7 barriers by 0.01 eV on average (0.3% of their size, and 0.02 eV at most), and 4 vacancies' formation energies by 0.01 eV on average (0.3% of their size, and 0.02 eV at most). The search can miss a lower path or form. Of 53 routes that a test searched again, twice as hard and with other potentials, 4 ended with a saddle or a resting form over 0.1 eV lower, and 2 with one that much higher, by up to 23% of the barrier. ", "host": {"name": "Ti₂AlC", "structure": "layered MAX phase", "space_group": "P6_3/mmc (194)", "r²SCAN lattice constants, Å": [3.055, 3.055, 13.717], "r²SCAN bulk modulus, GPa": 147, "supercell": "128 sites, at least 12.22 Å from their images", "formation energy, eV per atom": {"r²SCAN": -0.83, "PBEsol": -0.77, "RPBE": -0.74, "optB86b-vdW": -0.77}, "r²SCAN mean Bader charges, e": {"Ti": 1.45, "Al": -0.82, "C": -2.07}}, "values": {"migration barrier, eV": {"r²SCAN": 0.37, "PBEsol": 0.52, "RPBE": 0.44, "optB86b-vdW": 0.44}, "solution energy, eV": {"r²SCAN": 2.19, "PBEsol": 2.13, "RPBE": 2.14, "optB86b-vdW": 2.1}, "highest saddle over the guest's own element, eV": {"r²SCAN": 2.56, "PBEsol": 2.65, "RPBE": 2.58, "optB86b-vdW": 2.54}, "directions": "That barrier is for travel within the (0 0 1) plane or any equivalent. No way in all three dimensions was established.", "with the guest never resting on a host atom's site": {"lowest such form over the lowest of all, eV": {"r²SCAN": 0.16, "PBEsol": 0.23, "RPBE": 0.23, "optB86b-vdW": 0.18}, "migration barrier from that form, eV": {"r²SCAN": 0.91, "PBEsol": 0.86, "RPBE": 0.75, "optB86b-vdW": 0.83}}, "agreement": "r²SCAN, PBEsol, RPBE and optB86b-vdW put the migration barrier from 0.37 to 0.52 eV, a spread of 41% of r²SCAN's value."}, "rates": {"about": "Each is log₁₀ of a rate in s⁻¹, as ν exp(−E/kT) with that functional's energy. ν is 2.6 THz, the frequency in a sine-shaped well of the limiting hop's r²SCAN height, length and mass. That leaves out the entropy and the number of equivalent hops, which can add two or more decades, and an error of 0.1 eV is 0.75 decades at 400 °C.", "one interstitial's passages over the highest saddle": {"100 °C": {"r²SCAN": 7.4, "PBEsol": 5.4, "RPBE": 6.5, "optB86b-vdW": 6.5}, "400 °C": {"r²SCAN": 9.6, "PBEsol": 8.5, "RPBE": 9.1, "optB86b-vdW": 9.1}, "800 °C": {"r²SCAN": 10.7, "PBEsol": 10.0, "RPBE": 10.3, "optB86b-vdW": 10.4}}}, "the lowest form, in r²SCAN": {"form": "The guest is on a site of Ti, 0.11 Å from its centre. Empty or shared site: Al (4.1 Å from the guest). An atom of Ti (3.0 Å from the guest) stands on a site of Al. An atom of Al (3.0 Å from the guest) lies off the sites, 2.4 Å from an atom of Al. An atom of Al (4.8 Å from the guest) lies off the sites, 2.4 Å from an atom of Al.", "guest's nearest atoms' distances, Å": {"C": [2.16, 2.18, 2.19]}, "guest's moment, μB": 0.0, "relaxation volume, Å³": 13.4, "atoms around the guest (x y z from it, Å)": "C -1.50 0.90 1.26; C 0.04 -1.76 1.28; C 1.57 0.88 1.25; Al 1.60 -0.93 -2.19; Al 0.45 1.88 -2.19; Ti -1.48 -0.87 2.42; Ti 0.04 1.77 2.39; Ti 1.57 -0.88 2.39; Al -1.84 0.88 -2.18; Ti -3.02 -0.03 0.11; Ti -1.45 -1.53 -2.18; Ti -1.47 2.67 0.06; Ti 1.54 -2.65 0.07; Ti -1.50 -2.68 0.16; Ti 3.09 0.00 0.09; Ti 1.61 2.67 0.12"}, "the highest saddle, in r²SCAN": {"on a hop in which": "an atom of Al moves 1.5 Å and an atom of Al moves 1.47 Å", "guest's nearest atoms' distances, Å": {"Ti": [2.69, 2.69, 2.82, 2.82, 3.24, 3.24], "Al": [2.72, 2.75, 2.82, 2.96, 3.24, 3.5]}, "guest's moment, μB": 0.16, "relaxation volume, Å³": 13.6, "atoms around the guest (x y z from it, Å)": "Ti -1.38 0.30 -2.29; Ti -1.38 0.30 2.29; Al -1.52 2.25 0.00; Al 1.81 -2.07 0.00; Al 1.79 2.17 0.00; Ti 1.70 0.27 -2.24; Ti 1.70 0.27 2.24; Al -2.93 -0.42 0.00; Ti 0.16 -2.32 -2.26; Ti 0.16 -2.32 2.26; Al -1.64 -2.79 0.00; Al 3.48 -0.31 0.00"}, "path": {"about": "Energies here are r²SCAN's with the quicker settings, over form A, which is the lowest with the final ones. These hops can be repeated without end, and each round advances the guest by 2.65 Å along [1 -1 0] on average.", "forms": {"A": {"energy, eV": 0.0, "form": "The guest is on a site of Ti, 0.11 Å from its centre. Empty or shared site: Al (4.1 Å from the guest). An atom of Ti (3.0 Å from the guest) stands on a site of Al. An atom of Al (3.0 Å from the guest) lies off the sites, 2.4 Å from an atom of Al. An atom of Al (4.8 Å from the guest) lies off the sites, 2.4 Å from an atom of Al."}, "B": {"energy, eV": 0.15, "form": "The guest lies off the sites, 0.77 Å from the nearest. Empty or shared sites: Al (0.8 Å from the guest), Al (3.7 Å from the guest). An atom of Al (2.5 Å from the guest) lies off the sites, 2.4 Å from an atom of Al. An atom of Al (4.6 Å from the guest) lies off the sites, 2.4 Å from an atom of Al."}, "C": {"energy, eV": 0.37, "form": "The guest is on a site of Al, 0.45 Å from its centre. Empty or shared site: Al (3.5 Å from the guest). An atom of Al (3.0 Å from the guest) lies off the sites, 2.4 Å from an atom of Al. An atom of Al (4.0 Å from the guest) lies off the sites, 2.35 Å from an atom of Al."}}, "hops": [{"from": "B", "to": "C", "in which": "an atom of Al moves 1.5 Å and an atom of Al moves 1.47 Å", "top, eV": 0.39}, {"from": "C", "to": "C", "in which": "an atom of Al moves 0.64 Å", "top, eV": 0.38}, {"from": "C", "to": "B", "in which": "an atom of Al moves 1.5 Å and an atom of Al moves 1.47 Å", "top, eV": 0.39}, {"from": "B", "to": "B", "in which": "the guest moves 1.75 Å, an atom of Al moves 1.61 Å and an atom of Al moves 1.44 Å", "top, eV": 0.25}]}, "run_times": ["r²SCAN relaxation of the perfect supercell, in our DFT code (128 atoms): 74 s on 16 vCPUs (AMD EPYC).", "r²SCAN single points at the full cutoff, on the fine mesh with a search for lower electronic states, and on the coarse mesh, in our DFT code (128 atoms): 352 s on 32 vCPUs (AMD EPYC).", "single points in PBEsol, RPBE, optB86b-vdW, in our DFT code (128 atoms): 175 s on 8 vCPUs (AMD EPYC).", "relaxations of a reference crystal or molecule in each functional, in our DFT code, 10 runs (1 to 8 atoms): 4 to 49 s each on 8 vCPUs (AMD EPYC, Intel Xeon).", "a search for forms and paths with the learned potential PET-OMat-S 1.0, which only proposes structures, 2 runs (129 atoms): 1,599 to 1,603 s each on 8 vCPUs (Intel Xeon).", "a stretch of the search for the lowest path, which is many r²SCAN relaxations and elastic bands, in our DFT code, 2 runs (129 atoms): 793 to 2,714 s each on one H100.", "r²SCAN single points at the full cutoff, on the fine mesh with a search for lower electronic states, and on the coarse mesh, in our DFT code, 9 runs (129 atoms): 33 to 89 s each on one H100.", "single points in PBEsol, RPBE, optB86b-vdW, in our DFT code (129 atoms): 113 s on one H100."]}